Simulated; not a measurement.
{"material": "I4/mcm Zr₂Ni(101) on 4H SiC(11-20)", "family": "metals on semiconductors and insulators", "design": {"substrate": "SiC 4H", "film": "Zr2Ni", "fit": 1}, "method": "One abrupt interface between two stoichiometric slabs in vacuum, at 0 K, with the film strained to the substrate. Indices are on the axes of each space group's standard setting. Each crystal was relaxed beforehand in r²SCAN+rVV10 in VASP. The learned potential PET-MAD ranked its faces and endings, and with D3 chose the arrangement, and but for magnetic metals and some other magnets set the film's thinning and inner displacements and each slab's far face, which DFT holds as they are. r²SCAN+rVV10 in our DFT code (PAW, 480 eV, dipole correction) relaxed up to 6 Å on each side of the interface, and the same atoms of each slab alone, for up to three pairs of endings. The values are those of the pair with the highest work of separation less the cost of its two cuts, which is the potential's less what the bare slabs gain in DFT. Band edges are those of the unstrained bulk crystals in HSE06, plus any spin–orbit shift from r²SCAN in VASP, lined up by the atoms' potentials in each slab's middle, and followed to the interface along any field there.", "check_against_measurements": {"summary": "The barriers were compared with published measurements on 249 pairs, whatever face was measured and with a pair's two barriers related by its measured gap, and were 0.45 eV off for electrons and 0.53 for holes (root mean square), with the largest misses on wide gaps. Their differences between two substrates under one metal beat predicting none, though for electrons only narrowly without the gaps of over 5 eV, but those between two metals on one substrate didn't: they were 0.44 eV off against 0.38, though 70% of those measured at 0.2 eV or more had the right sign. The works were compared with those of 62 pairs, mostly from liquid drops on ceramics or glass and then raised by 28% (the median by which the solid metals' calculated surface energies exceed their liquids' measured surface tensions), and were 0.76 J/m² too high on average, most of all on nitrides, SiC and diamond, and their differences were worse than predicting none (1.04 against 0.54 J/m²). The dipole is unchecked. Where two metals' barriers were calculated to differ by 0.65 eV or more, the measured difference was typically a third of that, so a ranking of metals is the calculation's, and may not hold in real contacts. The 25 electron barriers that were calculated at 0.6 eV or less, with 1.5 eV or more for holes, were 0.5 eV too low on average. About a fifth of the library was added after this comparison: most of its magnets, ordered alloys and semimetals, every crystal of over 24 atoms, and those with Pr, Nd or a noble gas. Eleven electron barriers with those metals, seven of them Cr's, were then 0.77 eV off, or 0.43 without Cr on BN, which was 2.2 eV too low. Three more were stopped unfinished.", "properties": {"electron barrier": {"bar": "missed, with an error in a change of substrate of 0.63 eV, against a bar of 0.40 and 1.31 for predicting no change", "least_change_taken_as_resolved": "0.65 eV"}, "hole barrier": {"bar": "missed, with an error in a change of substrate of 0.80 eV, against a bar of 0.40 and 1.71 for predicting no change", "least_change_taken_as_resolved": "0.8 eV"}}, "failed": {"a barrier's change between two metals on one substrate": "an error of 0.44 eV, against a bar of 0.40 and 0.38 for predicting no change", "work of separation": "an error in a change of 1.04 J/m², against a bar of 0.45 and 0.54 for predicting no change"}}, "known_limit": "Against measurements of liquid metals on crystals with a gap, this method's works of separation did worse than predicting no change. They are those of ideal, clean faces, and can be many times the measured ones, above all on diamond, SiC and nitrides.", "warnings": ["Nothing tests how far the two crystals would react in time, or whether this interface could be grown. Other faces, endings or oxygen contents can give very different values."], "substrate": {"formula": "SiC", "space_group": "P6_3mc (4H)", "lattice_lengths_A": [3.074, 3.074, 10.063], "face": "(11-20)", "cells_in_the_ending": 1, "outer_planes_before_relaxing": "Si₄C₄, Si₄C₄ at 1.5 Å", "on_the_relaxed_bare_face": "each element's outermost atom lies at a depth of 0.0 Å for C and 0.2 Å for Si", "hse06_gap_eV": 3.14, "r2scan_rvv10_gap_without_spin_orbit_coupling_eV": 2.57, "spin_orbit_coupling_included": false, "bare_ionisation_energy_eV": 6.57, "bare_electron_affinity_eV": 3.43}, "film": {"formula": "Zr2Ni", "space_group": "I4/mcm", "lattice_lengths_A": [6.451, 6.451, 5.235], "face": "(101)", "cells_in_the_ending": 1, "outer_planes_before_relaxing": "Zr, Ni at 0.3 Å, Zr at 0.7 Å, Zr at 2.0 Å", "on_the_relaxed_bare_face": "each element's outermost atom lies at a depth of 0.0 Å for Zr and 0.3 Å for Ni", "note": "The lattice lengths are the unstrained crystal's, and the bare levels the strained film's.", "bare_work_function_eV": 3.63}, "fit": "4 cells of Zr₂Ni(101) on 2 of SiC(11-20), with [1-1-1] along [1-100], in 107.2 Å² and 264 atoms; the film is strained by +1.2% and −1.3% in the plane and +0.2% along its normal", "values": {"electron_barrier_eV": 1.48, "hole_barrier_eV": 1.66, "work_of_separation_J_per_m2": 3.63, "shortest_distance_across_A": 2.07, "interface_dipole_eV": -1.28}, "standard_errors": {}, "definitions": {"electron_barrier_eV": "The substrate's conduction edge less the Fermi level.", "hole_barrier_eV": "The Fermi level less the substrate's valence edge.", "work_of_separation_J_per_m2": "The energy to part the interface into two relaxed slabs, with the film still strained.", "shortest_distance_across_A": "The shortest distance between an atom of the substrate and one of the film.", "interface_dipole_eV": "How far joining raises the film's levels against the substrate's, from where a common vacuum level puts them."}, "search": ["the learned potential PET-MAD, with D3's dispersion, relaxed 32 placings, and has a work of separation of 3.89 J/m² for this one", "SiC ends, before relaxing and in one cell of its face, in Si₄C₄, Si₄C₄ at 1.5 Å", "Zr₂Ni ends, before relaxing and in one cell of its face, in Zr, Ni at 0.3 Å, Zr at 0.7 Å, Zr at 2.0 Å"], "other_endings": [], "bonding": "shortest distance across 2.07 Å (Ni–C, the film's atom first); contacts within 1.17 times their covalent radii and 0.7 Å of both atoms' shortest: Ni–C 3.7 per nm² at 2.07–2.13 Å, Ni–Si 5.6 per nm² at 2.27–2.73 Å, Zr–C 12.1 per nm² at 2.35–2.72 Å, Zr–Si 13.1 per nm² at 2.49–2.96 Å", "structure": {"cell_A": [[5.324, 0.0, 0.0], [0.0, 20.126, 0.0], [0.0, 0.0, 43.2]], "symbols": "Si Si Si Si C C C C Si Si Si Si C C C C Si Si Si Si C C C C Si Si Si Si C C C C Si Si Si Si C C C C Si Si Si Si C C C C Si Si Si Si C C C C Si Si Si Si C C C C Si Si Si Si C C C C Si Si Si Si C C C C Si Si Si Si C C C C Si Si Si Si C C C C Si Si Si Si C C C C Si Si Si Si C C C C Si Si Si Si C C C C Si Si Si Si C C C C Si Si Si Si C C C C Si Si Si Si C C C C Si Si Si Si C C C C Si Si Si Si C C C C Si Si Si Si C C C C Si Si Si Si C C C C Si Si Si Si C C C C Si Si Si Si C C C C Zr Ni Zr Zr Ni Zr Zr Ni Zr Zr Ni Zr Zr Ni Zr Zr Ni Zr Zr Ni Zr Zr Ni Zr Zr Ni Zr Zr Ni Zr Zr Ni Zr Zr Ni Zr Zr Ni Zr Zr Ni Zr Zr Ni Zr Zr Ni Zr Zr Ni Zr Zr Ni Zr Zr Ni Zr Zr Ni Zr Zr Ni Zr Zr Ni Zr Zr Ni Zr Zr Ni Zr", "substrate_atoms": 192, "positions_from_the_learned_potential_A": [[2.85, 10.19, 7.26], [2.47, 5.15, 7.26], [1.08, 2.62, 7.28], [4.24, 7.65, 7.28], [2.64, 1.85, 7.01], [2.68, 6.88, 7.02], [0.9, 4.35, 7.1], [4.42, 9.38, 7.1], [0.02, 10.05, 8.53], [5.3, 5.02, 8.53], [3.54, 2.51, 8.5], [1.78, 7.54, 8.51], [5.3, 1.87, 8.55], [0.02, 6.9, 8.55], [3.55, 4.39, 8.55], [1.77, 9.42, 8.55], [2.67, 10.06, 10.12], [2.65, 5.03, 10.12], [0.88, 2.52, 10.12], [4.44, 7.55, 10.12], [2.66, 1.89, 10.09], [2.66, 6.92, 10.09], [0.87, 4.41, 10.1], [4.45, 9.44, 10.1], [0.0, 10.06, 11.64], [5.32, 5.03, 11.64], [3.55, 2.51, 11.63], [1.78, 7.54, 11.63], [5.32, 1.88, 11.64], [0.0, 6.91, 11.64], [3.55, 4.41, 11.64], [1.78, 9.44, 11.64], [2.66, 10.06, 13.17], [2.66, 5.03, 13.17], [0.89, 2.52, 13.17], [4.44, 7.55, 13.17], [2.66, 1.88, 13.17], [2.66, 6.92, 13.17], [0.89, 4.41, 13.17], [4.44, 9.44, 13.17], [0.0, 10.06, 14.71], [0.0, 5.03, 14.71], [3.55, 2.52, 14.71], [1.77, 7.55, 14.71], [0.0, 1.88, 14.71], [0.0, 6.92, 14.71], [3.55, 4.41, 14.71], [1.77, 9.44, 14.71], [2.66, 10.06, 16.25], [2.66, 5.03, 16.25], [0.89, 2.52, 16.25], [4.44, 7.55, 16.25], [2.66, 1.88, 16.25], [2.66, 6.92, 16.25], [0.89, 4.41, 16.25], [4.44, 9.44, 16.25], [0.0, 10.06, 17.79], [0.0, 5.03, 17.79], [3.55, 2.52, 17.79], [1.77, 7.55, 17.79], [0.0, 1.88, 17.79], [0.0, 6.92, 17.79], [3.55, 4.41, 17.79], [1.77, 9.44, 17.79], [2.65, 10.06, 19.32], [2.67, 5.03, 19.33], [0.9, 2.51, 19.32], [4.43, 7.55, 19.32], [2.68, 1.88, 19.32], [2.67, 6.91, 19.31], [0.9, 4.41, 19.34], [4.42, 9.44, 19.32], [5.29, 10.07, 20.86], [0.02, 5.04, 20.88], [3.59, 2.51, 20.84], [1.76, 7.55, 20.81], [0.04, 1.89, 20.88], [5.32, 6.92, 20.86], [3.57, 4.4, 20.88], [1.73, 9.43, 20.86], [2.57, 10.04, 22.42], [2.71, 5.04, 22.44], [0.96, 2.52, 22.41], [4.44, 7.59, 22.39], [2.73, 1.87, 22.37], [2.7, 6.91, 22.32], [0.93, 4.41, 22.46], [4.37, 9.46, 22.39], [5.11, 10.12, 24.02], [0.02, 5.15, 23.97], [3.75, 2.52, 23.82], [1.8, 7.56, 23.77], [0.17, 1.91, 23.97], [5.28, 6.99, 23.92], [3.56, 4.42, 23.99], [1.68, 9.48, 24.0], [2.85, 0.12, 7.26], [2.47, 15.22, 7.26], [1.08, 12.68, 7.28], [4.24, 17.72, 7.28], [2.64, 11.91, 7.01], [2.68, 16.94, 7.02], [0.9, 14.41, 7.1], [4.42, 19.45, 7.1], [0.02, 20.12, 8.53], [5.3, 15.09, 8.53], [3.54, 12.57, 8.5], [1.78, 17.61, 8.51], [5.3, 11.93, 8.55], [0.02, 16.96, 8.55], [3.55, 14.45, 8.55], [1.77, 19.49, 8.55], [2.67, 20.12, 10.12], [2.65, 15.09, 10.12], [0.88, 12.58, 10.12], [4.44, 17.61, 10.12], [2.66, 11.95, 10.09], [2.66, 16.98, 10.09], [0.87, 14.47, 10.1], [4.45, 19.5, 10.1], [0.0, 20.12, 11.64], [5.32, 15.09, 11.64], [3.55, 12.58, 11.63], [1.78, 17.61, 11.63], [5.32, 11.94, 11.64], [0.0, 16.98, 11.64], [3.55, 14.47, 11.64], [1.78, 19.5, 11.64], [2.66, 20.12, 13.17], [2.66, 15.09, 13.17], [0.89, 12.58, 13.17], [4.44, 17.61, 13.17], [2.66, 11.95, 13.17], [2.66, 16.98, 13.17], [0.89, 14.47, 13.17], [4.44, 19.5, 13.17], [0.0, 20.12, 14.71], [0.0, 15.09, 14.71], [3.55, 12.58, 14.71], [1.77, 17.61, 14.71], [0.0, 11.95, 14.71], [0.0, 16.98, 14.71], [3.55, 14.47, 14.71], [1.77, 19.5, 14.71], [2.66, 20.12, 16.25], [2.66, 15.09, 16.25], [0.89, 12.58, 16.25], [4.44, 17.61, 16.25], [2.66, 11.95, 16.25], [2.66, 16.98, 16.25], [0.89, 14.47, 16.25], [4.44, 19.5, 16.25], [0.0, 20.12, 17.79], [0.0, 15.09, 17.79], [3.55, 12.58, 17.79], [1.77, 17.61, 17.79], [0.0, 11.95, 17.79], [0.0, 16.98, 17.79], [3.55, 14.47, 17.79], [1.77, 19.5, 17.79], [2.67, 20.12, 19.33], [2.66, 15.09, 19.31], [0.88, 12.58, 19.32], [4.43, 17.61, 19.32], [2.64, 11.94, 19.3], [2.66, 16.98, 19.31], [0.88, 14.47, 19.31], [4.45, 19.5, 19.33], [0.03, 20.12, 20.87], [5.31, 15.08, 20.83], [3.53, 12.57, 20.82], [1.77, 17.6, 20.83], [5.3, 11.95, 20.86], [5.32, 16.97, 20.85], [3.54, 14.45, 20.84], [1.8, 19.5, 20.88], [2.71, 20.12, 22.43], [2.66, 15.05, 22.39], [0.83, 12.58, 22.42], [4.41, 17.59, 22.38], [2.58, 11.91, 22.31], [2.65, 16.92, 22.33], [0.88, 14.46, 22.35], [4.47, 19.48, 22.42], [0.16, 0.04, 23.87], [5.29, 15.14, 23.84], [3.5, 12.52, 23.77], [1.65, 17.56, 23.76], [5.31, 11.98, 23.98], [5.21, 17.01, 23.96], [3.54, 14.4, 23.9], [1.86, 19.4, 23.9], [3.32, 19.82, 36.19], [4.6, 4.08, 35.86], [0.57, 1.69, 35.57], [3.14, 2.36, 34.29], [4.48, 0.05, 33.95], [0.53, 4.36, 33.62], [0.56, 1.7, 32.25], [3.22, 1.01, 31.89], [3.26, 3.7, 31.53], [0.55, 4.35, 30.24], [1.92, 2.01, 29.86], [4.6, 1.31, 29.53], [3.24, 3.67, 28.15], [0.6, 2.96, 27.74], [2.0, 0.65, 27.59], [4.58, 1.36, 26.14], [4.57, 4.09, 25.84], [1.8, 3.29, 25.38], [4.65, 14.79, 36.19], [0.61, 19.17, 35.86], [1.9, 16.78, 35.57], [4.48, 17.46, 34.29], [0.48, 15.15, 33.95], [1.86, 19.45, 33.62], [1.89, 16.8, 32.25], [4.55, 16.11, 31.89], [4.59, 18.79, 31.53], [1.91, 19.42, 30.26], [3.33, 17.1, 29.85], [0.69, 16.41, 29.51], [4.74, 18.79, 28.13], [2.15, 18.11, 27.77], [3.43, 15.77, 27.57], [0.78, 16.5, 26.13], [1.01, 19.27, 25.79], [3.61, 18.43, 25.32], [0.66, 9.76, 36.19], [1.94, 14.14, 35.86], [3.23, 11.75, 35.57], [0.48, 12.42, 34.29], [1.81, 10.12, 33.95], [3.19, 14.42, 33.62], [3.22, 11.76, 32.25], [0.56, 11.08, 31.89], [0.59, 13.76, 31.53], [3.25, 14.4, 30.26], [4.58, 12.04, 29.82], [1.9, 11.35, 29.49], [0.74, 13.77, 28.2], [3.27, 12.99, 27.86], [4.5, 10.66, 27.37], [1.76, 11.44, 25.74], [2.17, 14.36, 25.46], [4.66, 13.48, 25.79], [1.99, 4.73, 36.19], [3.27, 9.11, 35.86], [4.56, 6.72, 35.57], [1.81, 7.39, 34.29], [3.15, 5.09, 33.95], [4.52, 9.39, 33.62], [4.55, 6.73, 32.25], [1.89, 6.04, 31.89], [1.93, 8.73, 31.53], [4.54, 9.41, 30.21], [0.56, 7.03, 29.84], [3.22, 6.33, 29.51], [1.95, 8.75, 28.2], [4.52, 7.94, 27.85], [0.68, 5.6, 27.5], [3.35, 6.37, 25.84], [3.25, 9.19, 25.51], [0.58, 8.25, 25.81]], "relaxed_positions_A": [[2.85, 10.19, 7.26], [2.47, 5.15, 7.26], [1.08, 2.62, 7.28], [4.24, 7.65, 7.28], [2.64, 1.85, 7.01], [2.68, 6.88, 7.02], [0.9, 4.35, 7.1], [4.42, 9.38, 7.1], [0.02, 10.05, 8.53], [5.3, 5.02, 8.53], [3.54, 2.51, 8.5], [1.78, 7.54, 8.51], [5.3, 1.87, 8.55], [0.02, 6.9, 8.55], [3.55, 4.39, 8.55], [1.77, 9.42, 8.55], [2.67, 10.06, 10.12], [2.65, 5.03, 10.12], [0.88, 2.52, 10.12], [4.44, 7.55, 10.12], [2.66, 1.89, 10.09], [2.66, 6.92, 10.09], [0.87, 4.41, 10.1], [4.45, 9.44, 10.1], [0.0, 10.06, 11.64], [5.32, 5.03, 11.64], [3.55, 2.51, 11.63], [1.78, 7.54, 11.63], [5.32, 1.88, 11.64], [0.0, 6.91, 11.64], [3.55, 4.41, 11.64], [1.78, 9.44, 11.64], [2.66, 10.06, 13.17], [2.66, 5.03, 13.17], [0.89, 2.52, 13.17], [4.44, 7.55, 13.17], [2.66, 1.88, 13.17], [2.66, 6.92, 13.17], [0.89, 4.41, 13.17], [4.44, 9.44, 13.17], [0.0, 10.06, 14.71], [0.0, 5.03, 14.71], [3.55, 2.52, 14.71], [1.77, 7.55, 14.71], [0.0, 1.88, 14.71], [0.0, 6.92, 14.71], [3.55, 4.41, 14.71], [1.77, 9.44, 14.71], [2.66, 10.06, 16.25], [2.66, 5.03, 16.25], [0.89, 2.52, 16.25], [4.44, 7.55, 16.25], [2.66, 1.88, 16.25], [2.66, 6.92, 16.25], [0.89, 4.41, 16.25], [4.44, 9.44, 16.25], [0.0, 10.06, 17.79], [0.0, 5.03, 17.79], [3.55, 2.52, 17.79], [1.77, 7.55, 17.79], [0.0, 1.88, 17.79], [0.0, 6.92, 17.79], [3.55, 4.41, 17.79], [1.77, 9.44, 17.79], [2.65, 10.06, 19.33], [2.67, 5.03, 19.33], [0.9, 2.51, 19.33], [4.44, 7.55, 19.32], [2.68, 1.89, 19.32], [2.67, 6.91, 19.31], [0.9, 4.41, 19.34], [4.42, 9.44, 19.32], [5.29, 10.07, 20.87], [0.02, 5.04, 20.88], [3.59, 2.51, 20.84], [1.77, 7.55, 20.83], [0.04, 1.89, 20.88], [5.33, 6.92, 20.85], [3.57, 4.4, 20.89], [1.74, 9.43, 20.87], [2.59, 10.05, 22.43], [2.7, 5.04, 22.45], [0.95, 2.52, 22.43], [4.46, 7.58, 22.4], [2.72, 1.88, 22.36], [2.71, 6.91, 22.33], [0.93, 4.42, 22.44], [4.39, 9.46, 22.4], [5.14, 10.12, 24.03], [0.02, 5.13, 23.97], [3.7, 2.51, 23.84], [1.86, 7.53, 23.83], [0.16, 1.94, 24.01], [5.32, 6.97, 23.91], [3.54, 4.42, 24.03], [1.73, 9.48, 24.04], [2.85, 0.12, 7.26], [2.47, 15.22, 7.26], [1.08, 12.68, 7.28], [4.24, 17.72, 7.28], [2.64, 11.91, 7.01], [2.68, 16.94, 7.02], [0.9, 14.41, 7.1], [4.42, 19.45, 7.1], [0.02, 20.12, 8.53], [5.3, 15.09, 8.53], [3.54, 12.57, 8.5], [1.78, 17.61, 8.51], [5.3, 11.93, 8.55], [0.02, 16.96, 8.55], [3.55, 14.45, 8.55], [1.77, 19.49, 8.55], [2.67, 20.12, 10.12], [2.65, 15.09, 10.12], [0.88, 12.58, 10.12], [4.44, 17.61, 10.12], [2.66, 11.95, 10.09], [2.66, 16.98, 10.09], [0.87, 14.47, 10.1], [4.45, 19.5, 10.1], [0.0, 20.12, 11.64], [5.32, 15.09, 11.64], [3.55, 12.58, 11.63], [1.78, 17.61, 11.63], [5.32, 11.94, 11.64], [0.0, 16.98, 11.64], [3.55, 14.47, 11.64], [1.78, 19.5, 11.64], [2.66, 20.12, 13.17], [2.66, 15.09, 13.17], [0.89, 12.58, 13.17], [4.44, 17.61, 13.17], [2.66, 11.95, 13.17], [2.66, 16.98, 13.17], [0.89, 14.47, 13.17], [4.44, 19.5, 13.17], [0.0, 20.12, 14.71], [0.0, 15.09, 14.71], [3.55, 12.58, 14.71], [1.77, 17.61, 14.71], [0.0, 11.95, 14.71], [0.0, 16.98, 14.71], [3.55, 14.47, 14.71], [1.77, 19.5, 14.71], [2.66, 20.12, 16.25], [2.66, 15.09, 16.25], [0.89, 12.58, 16.25], [4.44, 17.61, 16.25], [2.66, 11.95, 16.25], [2.66, 16.98, 16.25], [0.89, 14.47, 16.25], [4.44, 19.5, 16.25], [0.0, 20.12, 17.79], [0.0, 15.09, 17.79], [3.55, 12.58, 17.79], [1.77, 17.61, 17.79], [0.0, 11.95, 17.79], [0.0, 16.98, 17.79], [3.55, 14.47, 17.79], [1.77, 19.5, 17.79], [2.68, 20.12, 19.33], [2.66, 15.09, 19.32], [0.88, 12.58, 19.33], [4.43, 17.61, 19.32], [2.65, 11.94, 19.31], [2.66, 16.98, 19.31], [0.88, 14.47, 19.32], [4.45, 19.5, 19.33], [0.04, 20.13, 20.87], [5.31, 15.09, 20.84], [3.53, 12.57, 20.83], [1.77, 17.6, 20.84], [5.3, 11.95, 20.86], [5.31, 16.98, 20.86], [3.54, 14.46, 20.86], [1.81, 19.5, 20.88], [2.71, 20.13, 22.44], [2.65, 15.06, 22.41], [0.83, 12.59, 22.43], [4.42, 17.6, 22.41], [2.58, 11.92, 22.33], [2.65, 16.93, 22.34], [0.87, 14.47, 22.38], [4.48, 19.5, 22.42], [0.16, 0.06, 23.89], [5.28, 15.16, 23.87], [3.46, 12.5, 23.83], [1.66, 17.58, 23.8], [5.3, 11.98, 24.0], [5.21, 17.02, 23.99], [3.52, 14.41, 23.95], [1.87, 19.42, 23.94], [3.28, 19.78, 36.22], [4.56, 4.04, 35.9], [0.53, 1.65, 35.61], [3.1, 2.32, 34.32], [4.44, 0.01, 33.99], [0.49, 4.32, 33.65], [0.52, 1.66, 32.29], [3.18, 0.97, 31.92], [3.22, 3.66, 31.57], [0.5, 4.3, 30.27], [1.88, 1.99, 29.9], [4.57, 1.28, 29.58], [3.24, 3.68, 28.19], [0.57, 3.0, 27.81], [1.96, 0.67, 27.62], [4.56, 1.35, 26.19], [4.59, 4.05, 25.81], [1.82, 3.29, 25.48], [4.61, 14.75, 36.22], [0.57, 19.13, 35.9], [1.86, 16.74, 35.61], [4.43, 17.42, 34.32], [0.44, 15.11, 33.99], [1.82, 19.41, 33.65], [1.85, 16.76, 32.29], [4.51, 16.07, 31.92], [4.55, 18.75, 31.57], [1.88, 19.4, 30.28], [3.3, 17.07, 29.9], [0.69, 16.4, 29.57], [4.71, 18.81, 28.19], [2.14, 18.11, 27.82], [3.48, 15.82, 27.6], [0.79, 16.46, 26.16], [1.01, 19.26, 25.82], [3.61, 18.44, 25.39], [0.62, 9.72, 36.22], [1.9, 14.1, 35.9], [3.19, 11.71, 35.61], [0.44, 12.38, 34.32], [1.77, 10.08, 33.99], [3.15, 14.38, 33.65], [3.18, 11.72, 32.29], [0.52, 11.04, 31.92], [0.55, 13.72, 31.57], [3.24, 14.36, 30.26], [4.56, 12.01, 29.84], [1.86, 11.34, 29.53], [0.73, 13.79, 28.25], [3.21, 12.96, 27.82], [4.48, 10.67, 27.44], [1.72, 11.45, 25.81], [2.14, 14.34, 25.49], [4.65, 13.51, 25.81], [1.95, 4.69, 36.22], [3.23, 9.07, 35.9], [4.52, 6.68, 35.61], [1.77, 7.35, 34.32], [3.1, 5.05, 33.99], [4.48, 9.35, 33.65], [4.51, 6.69, 32.29], [1.85, 6.0, 31.92], [1.88, 8.69, 31.57], [4.5, 9.36, 30.26], [0.54, 7.0, 29.88], [3.21, 6.3, 29.55], [1.94, 8.74, 28.23], [4.49, 7.97, 27.87], [0.66, 5.63, 27.54], [3.31, 6.33, 25.96], [3.2, 9.18, 25.54], [0.53, 8.25, 25.81]], "largest_force_eV_per_A": 0.046}, "run_times": ["structure search with the learned potential PET-MAD and D3 (264 atoms): 853 s on 16 vCPUs (AMD EPYC).", "r²SCAN+rVV10 potentials and edges of a bulk crystal in our DFT code (8 atoms): 9 s on 16 vCPUs (AMD EPYC).", "HSE06 band edges of a bulk crystal in our DFT code (8 atoms): 6 s on 16 vCPUs (AMD EPYC).", "r²SCAN+rVV10 relaxation of a slab in our DFT code, 3 runs (72 to 264 atoms): 358 to 1,975 s each on 16 vCPUs (Intel Xeon).", "r²SCAN+rVV10 single point of a slab in our DFT code (264 atoms): 260 s on 60 vCPUs (Intel Xeon).", "r²SCAN+rVV10 single point of a slab in our DFT code, 2 runs (72 to 192 atoms): 96 to 170 s each on 16 vCPUs (Intel Xeon)."]}